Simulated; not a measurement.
{"formula": "Ag3Rh(PO4)2", "space_group": "C2/m", "property": "surface energy and band edges", "of": {"face": "(1 1 0)", "termination": "half a plane of AgRh, with O at 0.99 Å beneath it as cut"}, "method": {"name": "r²SCAN on a slab", "program": "dft"}, "notes": ["The cut leaves half of one plane on each side, and a face that ends in a whole plane can have very different values.", "The cut breaks 8.2 Rh–O (2.04 Å) and 2.7 Ag–O (2.21 Å) bonds per nm², besides 16.4 Ag–O (2.71 to 2.88 Å) contacts, for the two new faces together.", "The slab is bare and stoichiometric. A learned potential (PET-OMat) chose its cut and starting positions, from which r²SCAN relaxed it, with its middle held.", "The remaining notes are on the crystal's structure and ground state.", "r²SCAN puts Cu's and Ag's filled d levels too high, so such a compound's gap is typically 0.8 to 1.5 eV too narrow, and can close."], "caution": "Some of these results are doubtful; see the notes after them.", "values": {"surface_energy_J_per_m2": null, "ionisation_energy_eV": null, "electron_affinity_eV": null}, "structure": {"cell": {"a": 8.481, "b": 5.378, "c": 7.307, "beta": 93.42}, "sites": [["Ag", "2a", 0, 0, 0], ["Ag", "4i", 0.3262, 0, 0.826], ["Rh", "2c", 0, 0, 0.5], ["P", "4i", 0.3409, 0, 0.3074], ["O", "4i", 0.238, 0, 0.4714], ["O", "4i", 0.2447, 0, 0.1229], ["O", "8j", 0.0481, 0.2673, 0.6936]], "relaxed_in": "r²SCAN", "starting_structure": "a guess, made by putting other elements into another crystal's structure, and relaxing or resizing it with learned potentials", "slab": {"atoms": 140, "thickness_A": 22.7, "surface_cell": {"a": 7.31, "b": 10.04, "gamma": 87.1}}}, "ground_state": {"method": "r²SCAN", "program": "dft", "energy_above_hull_meV_per_atom": 2, "magnetic_order": "none"}, "notes_on_the_results": {"notes": ["More than 3.5 Å below the face, neighbouring atoms move 0.9 Å against each other as the slab relaxes, so it may no longer be a piece of this crystal. So its figures are unreliable, and none is given as a value."], "on_the_method": {"known_error": "None applies, since it gives no value."}}, "run_times": {"this_property": ["The learned potential PET-OMat, first guess at the structure, which DFT may not use (14 atoms): 10 s on 4 vCPUs (AMD EPYC).", "The learned potential PET-OMat, screening and relaxations of candidate slabs, 3 runs (at most 128 atoms): from 4.2 min (1 face) to 11 min (14 faces) on 16 vCPUs, summing to 20 min.", "r²SCAN relaxation in a fixed cell, 8 runs (cell with vacuum): from 42 s (84 atoms, 4 k-points, 7 steps) to 4.5 min (140 atoms, 12 k-points, 12 steps) on 16 vCPUs, summing to 13 min.", "r²SCAN single point, 13 runs: from 8 s (28 atoms, 48 k-points) to 2.2 min (140 atoms, 12 k-points, cell with vacuum) on 16 vCPUs, summing to 8.8 min.", "r²SCAN single point (14 atoms, 192 k-points): 20 s on 4 vCPUs (AMD EPYC).", "r²SCAN single point with band energies, 4 runs (cell with vacuum): from 71 s (84 atoms, 12 k-points, bands at 22 k-points) to 2.9 min (140 atoms, 12 k-points, bands at 14 k-points) on 16 vCPUs, summing to 8.4 min.", "r²SCAN single point with band energies, 2 runs (14 atoms, bands at 1 k-point): 12 s (48 k-points) and 13 s (64 k-points) on 4 vCPUs (Intel Xeon).", "HSE06 single point with band energies (14 atoms, 64 k-points, bands at 2 k-points): 22 s on 16 vCPUs (AMD EPYC).", "HSE06 single point, 2 runs (cell with vacuum): 71 s (42 atoms, 12 k-points) and 95 s (56 atoms, 6 k-points) on 16 vCPUs (AMD EPYC).", "Together these used 14 vCPU-hours.", "These runs were for 4 cuts of its faces together."]}}